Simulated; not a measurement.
{"formula": "Hf3Rh4Zn", "space_group": "R-3m", "property": "plasma frequency and Fermi velocity", "method": {"name": "r²SCAN", "program": "The DFT code and BoltzTraP2 26.3.1", "known_error": "In our tests on 28 metals, its plasma frequencies missed the measured ones by 13% in the median and were mostly too high, most of all in the magnets Fe and FeSn, at 1.7 and 2.6 times the measured."}, "notes": ["BoltzTraP2 interpolated the bands from 1248 irreducible k-points. The sums over the Fermi surface are at 300 K, without spin–orbit coupling. The plasma frequency is Drude's, unscreened. All electrons are taken to have one mean free path λ, which isn't calculated. Correlations that make electrons heavier are left out."], "values": {"plasma_frequency_eV": 4.57, "rms_fermi_velocity_1e5_m_per_s": 4.12, "resistivity_times_mean_free_path_1e-16_ohm_m2": 10.5, "lowest_plasma_frequency_eV": 4.54, "highest_plasma_frequency_eV": 4.58, "resistivity_times_mean_free_path_along_best_axis_1e-16_ohm_m2": 10.2, "resistivity_times_mean_free_path_along_worst_axis_1e-16_ohm_m2": 10.7}, "structure": {"cell": {"a": 4.514, "c": 22.181}, "sites": [["Hf", "3a", 0, 0, 0], ["Hf", "6c", 0, 0, 0.2435], ["Rh", "6c", 0, 0, 0.1217], ["Rh", "6c", 0, 0, 0.3729], ["Zn", "3b", 0, 0, 0.5]], "relaxed_in": "r²SCAN", "starting_structure": "a guess, made by putting other elements into a known structure and scaling its cell"}, "ground_state": {"method": "r²SCAN", "program": "dft", "energy_above_hull_meV_per_atom": 43, "magnetic_order": "none"}, "notes_on_the_results": {"notes": ["The plasma frequency is 4.58 eV in the ab plane and 4.54 along c, with a root mean square of 4.57. On their own k-mesh, these sums have 0.77 states per eV and atom at the Fermi level.", "The resistivity times λ is 10.7 × 10⁻¹⁶ Ω m² in the ab plane and 10.2 along c, with a harmonic mean of 10.5."]}, "run_times": {"this_property": ["r²SCAN single point with band energies, 2 runs (8 atoms, 392 k-points): 21 s (bands at 58 k-points) and 34 s (bands at 169 k-points) on 4 vCPUs (Intel Xeon).", "r²SCAN single point with band energies, 5 runs (8 atoms, 392 k-points): from 12 s (bands at 396 k-points) to 24 s (bands at 320 k-points) on 16 vCPUs, summing to 84 s.", "BoltzTraP2, band interpolation and Boltzmann transport, 4 runs (8 atoms, 5 bands): from 3 s (58 irreducible k-points) to 10 s (1,248 irreducible k-points) on 4 vCPUs (AMD EPYC), summing to 20 s.", "Together these used 27 vCPU-minutes."]}}